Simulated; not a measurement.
{"title": "Ordered monolayers of R–CH=CH₂ (R = undecyl) on Ge(100)-(2×1), with one H on each dimer atom", "method": "Plane-wave PAW DFT in VASP 6.6.1, at 0 K with no vibrations. rev-vdW-DF2 relaxed the structures, and r²SCAN+rVV10, optB88-vdW and BEEF-vdW are single points on those. The three vdW-DFs use VASP's recommended PAW datasets at 500 eV, and r²SCAN+rVV10 harder ones at 600 eV. The single points have real-space projectors, a dipole correction and on a metal a finer mesh of k-points than the relaxations. Smearing is Gaussian, of 0.15 eV on a metal and otherwise 0.03, and energies are extrapolated to none. At each density, rigid molecules with extended chains were packed from random starts, the learned potential PET-MAD-S with D3 relaxed and varied the best of those, and DFT relaxed the lowest few. The free molecule is the lowest of up to four conformers, with its chain extended.", "known_errors": "This kind of calculation missed our marks against measured monolayers, each of which was compared at its measured density, or else at the one with the lowest energy per molecule. For 33 layers the change of work function was off by 0.5 to 0.6 eV (69 to 87%, by the functional), mostly too negative, which is about as poor as guessing one value. Only 8 of those were measured from a clean face, and there rev-vdW-DF2 was off by 0.4 eV (56%). The tilts of 22 were off by 23° (109%), mostly too large. The thicknesses of 13 were off by 18%, and the densities of 18 by 19%, both mostly too small. The energies are unchecked. A second, harder search of 55 random layers found a packing over 0.1 eV lower for 3 of them, by up to 0.3 eV (16%). It moved their changes of work function, which depend strongly on the packing, by about 0.14 eV (12%) on average, and by up to 1.6 eV. Finer k-points moved 16 layers' energies by at most 0.02 eV (0.3% on average). The layer is a perfect crystal with at most three molecules in its cell, on a flat face. So small a cell can space the heads unevenly, which overstates a layer's crowding. A real layer has disordered chains, domains and pinholes, and may rebuild the face, as thiolates do on Cu, Ag and Au by binding adatoms. The search started from the stated form of the head, with acidic protons free to move, so another form may be lower. No barrier to forming the layer, or to its falling apart, was calculated. The energies leave out the entropy that a gas loses on binding, and any solvent, so they don't by themselves say which density forms. ", "face": {"name": "Ge(100)-(2×1), with one H on each dimer atom", "made": "The slab was cut from the bulk crystal, with 7 atomic layers and an H-capped back. The lowest 2 layers and their H are held. It keeps the lattice constants of r²SCAN+rVV10, and was relaxed again in each layer's own cell."}, "molecule": {"formula": "C₁₃H₂₆", "smiles": "C=CCCCCCCCCCCC", "R": "undecyl"}, "equation": "Ge–H* + R–CH=CH₂ → Ge–CH₂CH₂R*", "notation": "* marks what is on the face, and a negative energy is downhill from the clean face and the gas. A tilt is from the face's normal, and the thickness runs from the clean face's highest atom to each molecule's highest, both other than H, and is averaged over the cell's molecules. The change of work function is that of the vacuum level over the face, against that under the slab. It leaves out band bending.", "layers": [{"molecules_per_nm²": 3.13, "area_per_molecule_Å²": 32.0, "molecules_in_the_cell": 1, "k_points": "2×4", "energy_of_the_equation_per_molecule_eV": {"rev-vdW-DF2": -2.22, "r²SCAN+rVV10": -2.35, "optB88-vdW": -2.62, "BEEF-vdW": -1.79}, "energy_per_area_in_rev-vdW-DF2_eV_per_nm²": -6.9, "change_of_work_function_eV": {"rev-vdW-DF2": -0.59, "r²SCAN+rVV10": -0.58, "optB88-vdW": -0.6, "BEEF-vdW": -0.61}, "tilt_of_each_tail_degrees": [58], "thickness_Å": 10.3, "gauche_bonds_within_the_cell's_tails": 0, "each_molecule's_bonds_to_the_face_Å": ["C–Ge 2.00"], "packings_relaxed_with_the_potential": 80, "DFT's_other_packings_above_it_eV_per_molecule": [0.19, 0.24]}], "structure_of_one_layer": {"molecules_per_nm²": 3.13, "cell_Å": [[5.657, -5.657, 0.0], [2.828, 2.828, 0.0], [0.0, 0.0, 48.0]], "atoms_Å": ["Ge 2.83 0.00 1.94 held", "H 1.98 -0.85 1.01 held", "H 3.68 0.85 1.01 held", "Ge 5.66 -2.83 1.94 held", "H 4.81 -3.67 1.00 held", "H 6.50 -1.98 1.00 held", "Ge 4.24 -1.41 3.35 held", "Ge 1.41 1.41 3.35 held", "Ge 2.85 -2.85 4.80", "Ge 5.64 -5.64 4.79", "Ge 4.25 -4.25 6.32", "Ge 1.41 -1.41 6.17", "Ge 5.68 -2.84 7.81", "Ge 2.82 0.00 7.57", "Ge 1.50 1.33 9.18", "Ge 4.20 -1.33 9.13", "Ge 0.53 -0.54 10.49", "Ge 5.15 0.55 10.40", "H 5.54 0.20 11.86", "C 2.81 2.51 12.40", "C 1.50 3.28 12.56", "C 0.91 3.24 13.97", "C -0.39 4.03 14.07", "C -1.08 3.99 15.43", "C -2.37 4.81 15.45", "C -3.08 4.81 16.80", "C -4.38 5.63 16.80", "C -5.08 5.66 18.16", "C -6.38 6.45 18.15", "C -7.09 6.54 19.50", "C -8.40 7.31 19.43", "C -9.13 7.41 20.77", "H 2.73 1.48 12.79", "H 3.64 2.99 12.95", "H 1.65 4.33 12.25", "H 0.75 2.87 11.85", "H 1.65 3.63 14.70", "H 0.73 2.18 14.26", "H -0.19 5.09 13.81", "H -1.09 3.67 13.29", "H -0.39 4.37 16.21", "H -1.31 2.94 15.70", "H -3.06 4.42 14.67", "H -2.15 5.85 15.15", "H -2.40 5.21 17.57", "H -3.30 3.77 17.10", "H -5.07 5.21 16.05", "H -4.16 6.66 16.48", "H -5.28 4.62 18.50", "H -4.39 6.09 18.92", "H -6.18 7.48 17.78", "H -7.07 6.00 17.41", "H -6.41 7.01 20.24", "H -7.28 5.51 19.88", "H -8.20 8.33 19.05", "H -9.06 6.83 18.69", "H -10.10 7.93 20.67", "H -8.53 7.96 21.51", "H -9.33 6.41 21.19"]}, "run_times": ["rev-vdW-DF2 relaxation of a molecule in VASP, with the learned potential PET-MAD-S choosing the steps, 2 runs (39 atoms): 335 to 469 s each on 32 vCPUs (AMD EPYC).", "single points of a molecule in VASP, in rev-vdW-DF2, optB88-vdW, BEEF-vdW (39 atoms): 369 s on 32 vCPUs (AMD EPYC).", "single points of a molecule in VASP, in r²SCAN+rVV10 (39 atoms): 315 s on 32 vCPUs (AMD EPYC).", "search over packings with the learned potential PET-MAD-S and D3 (59 atoms): 247 s on 16 vCPUs (AMD EPYC).", "rev-vdW-DF2 relaxation in VASP, with the learned potential PET-MAD-S choosing the steps, 3 runs (59 atoms): 729 to 922 s each on 32 vCPUs (AMD EPYC, Intel Xeon).", "rev-vdW-DF2 relaxation in VASP, with the learned potential PET-MAD-S choosing the steps, 2 runs (20 atoms): 395 to 537 s each on 16 vCPUs (AMD EPYC).", "single points in VASP, in rev-vdW-DF2, optB88-vdW, BEEF-vdW (59 atoms): 971 s on 32 vCPUs (Intel Xeon).", "single points in VASP, in r²SCAN+rVV10, 2 runs (20 to 59 atoms): 488 to 659 s each on 32 vCPUs (AMD EPYC).", "single points in VASP, in rev-vdW-DF2, with spin (59 atoms): 526 s on 32 vCPUs (AMD EPYC).", "single points in VASP, in rev-vdW-DF2, optB88-vdW, BEEF-vdW (20 atoms): 1,617 s on 16 vCPUs (Intel Xeon)."]}